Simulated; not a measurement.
{"property": "local vibrational modes of a defect", "host": "β-Ga₂O₃", "formula": "Ga2O3", "defect": "P on a site of Ga", "symbol": "P_Ga", "charge": "+2", "space_group_of_the_host": "C2/m", "series": ["Local modes of an atom on a site of Ga in β-Ga₂O₃", "Local modes of P_Ga in β-Ga₂O₃, by charge", "Local modes of P_Ga(+2) across hosts"], "method": "Every value is calculated by DFT, and not measured, in the plane-wave PAW program VASP 6.6.1, and is in the meta-GGA r²SCAN unless it's under another method's name. The cell has 80 sites, on the lattice of r²SCAN in our DFT code, with one mean-value k-point, a cutoff of 500 eV and the PAW files Ga_d_GW, O_GW_new and P_GW. Its charge has a uniform background, and its forces no correction for that. Each run began with a rough one in PBEsol, from neutral atoms, whose mismatch in charge can set off a BRMIX warning there. The form and spin that it starts from were the lowest at this charge in HSE06, in a search of many sites, shapes and spins in our DFT code, in which this charge is stable for some Fermi levels. That leaves out states whose carrier spreads into the host's bands. Such a search misses a lower form in about 4% of cases. r²SCAN relaxed that start, and moved the light atom (P#1) by ±0.02 Å along three axes. The other force constants began as the perfect supercell's in r²SCAN, with guessed springs for new bonds. Those that a local mode needs were then calculated, by further moves along it, until at least 95% of it lay along calculated moves. That analysis is by our own code. To compare methods, the screened hybrid HSE06 and the GGAs PBEsol and RPBE were each set to relax the defect in that cell, and to move it there along the highest of those modes, up to three (only the highest of a degenerate set), allowing for a small change in their shape. All keep that one lattice. Each method's own would change its values. There is no dispersion term, spin–orbit coupling, temperature or zero-point expansion of the lattice.", "lab_check": "For modes of heavier atoms, r²SCAN passed a check against 45 measured lines in semiconductors, with none in an oxide. It found no mode for one. Its harmonic values of the rest were 2.0% off on average and 9% at worst, and its changes between defects in one host were 8% off, with the right sign in 269 of the 270 that were over 3%. HSE06 was about 2% off, and PBEsol and RPBE 3 to 4% too low. Over both H and heavier atoms, 45 isotope shifts were 4.6% off. Most of the measured lines were read in abstracts, reviews and tables, and no mode in a gap of the host's bands was among them.", "known_error": "In 95 defects in oxides, nitrides and other crystals with wide gaps, a cell of about twice this size changed local modes by 0.5% on average and 2.6% at most, but for one that relaxed otherwise. A 2×2×2 k-mesh changed those of about 120 defects by 0.2% on average and 3% at most. Harder PAW files at 950 eV changed 115 defects' modes by 0.5% on average and 7% at most. Moving every atom changed three defects' by at most 0.2%. A mode near a band's edge can count as local in one cell and not in another, and one can be missed if it's weakly localised, above all in a gap, or if it lies mostly on a displaced neighbour. Under 1,000 cm⁻¹ HSE06's values, which come from its forces, are now and then rough. ", "definitions": "A local mode here lies outside the perfect crystal's phonon bands (over 1% above their top, or in a gap and 2.5% clear of them), and has at least 30% of its kinetic energy on the light atoms and their neighbours. The defect's other atoms may have modes of their own, which are given apart, and only where they were calculated and lie over 2% above the bands. The point group is that of the atoms within about 3 Å of the defect, to 0.05 Å. Modes that it makes degenerate are given as one, at their mean, since the cell's shape and its k-points can split them, and can lower the point group too. Wavenumbers are harmonic unless they're called anharmonic, and are for each element's commonest isotope. Whether a mode shows in infrared absorption or Raman scattering isn't calculated. A light atom's force constants and own wavenumbers are with every other atom held, along its three principal axes, and aren't lines of a spectrum. Its quartiles are those of the wavenumbers among which its kinetic energy along that axis is shared once all atoms move. Inside the host's bands these are rough, since they rest mostly on the perfect crystal's force constants, and are no sharp lines. A small v is a vacancy.", "structure_in_r²SCAN": {"shape": "One P lies on a 4-fold site of Ga, with 4 O at 1.55 to 1.57 Å.", "point_group": "Cs", "atoms_Å": {"P#1": "0.000 0.000 0.000", "O#2": "-0.445 -0.002 -1.483", "O#3": "-1.151 0.012 1.039", "O#4": "0.856 -1.286 0.252", "O#5": "0.865 1.281 0.250"}, "largest_force_left_eV/Å": 0.008}, "electrons_in_r²SCAN": {"net_spin_μB": 0, "least_gap_within_one_spin_at_the_k_point_eV": 3.9, "energies_of_other_net_spins_above_it_unrelaxed_eV": {"2 μB": 3.89}}, "top_of_the_host's_phonon_bands_in_r²SCAN": "809 cm⁻¹, from the force constants of a perfect cell of 170 sites. Those lack the long-range field of the longest longitudinal optical waves, which may lie higher, or in a gap. Without that field a gap among the optical bands can also close, and a mode in it then isn't listed.", "local_modes": [{"r²SCAN_wavenumber_cm⁻¹": 1006, "degeneracy": 1, "lies": "24% above the host's phonon bands", "shares_of_its_kinetic_energy": {"P#1": 0.43, "O#2": 0.34, "O#3": 0.18}, "moves_for_a_longest_of_1": {"P#1": "-0.11 0.01 0.80", "O#2": "-0.28 0.00 -0.96", "O#3": "0.54 -0.01 -0.48", "O#4": "-0.03 0.04 -0.03", "O#5": "-0.04 -0.06 -0.03"}, "changes_of_bonds_with_those_moves": {"P#1–O#2": 1.74, "P#1–O#3": -1.35, "P#1–O#4": -0.11, "P#1–O#5": -0.15}, "by_method_cm⁻¹": {"r²SCAN": 1006, "HSE06": 1029, "PBEsol": 982, "RPBE": 986, "r²SCAN on a shifted 2×2×2 k-mesh": 1009}, "methods'_range_as_%_of_their_mean": 4.7}, {"r²SCAN_wavenumber_cm⁻¹": 966, "degeneracy": 1, "lies": "19% above the host's phonon bands", "shares_of_its_kinetic_energy": {"P#1": 0.44, "O#4": 0.28, "O#5": 0.25}, "moves_for_a_longest_of_1": {"P#1": "-0.04 0.90 -0.02", "O#2": "0.02 -0.05 0.05", "O#3": "0.04 -0.04 -0.03", "O#4": "0.47 -0.87 0.15", "O#5": "-0.45 -0.82 -0.13"}, "changes_of_bonds_with_those_moves": {"P#1–O#4": 1.77, "P#1–O#5": -1.66}, "by_method_cm⁻¹": {"r²SCAN": 966, "HSE06": 987, "PBEsol": 944, "RPBE": 944, "r²SCAN on a shifted 2×2×2 k-mesh": 969}, "methods'_range_as_%_of_their_mean": 4.5}, {"r²SCAN_wavenumber_cm⁻¹": 960, "degeneracy": 1, "lies": "19% above the host's phonon bands", "shares_of_its_kinetic_energy": {"P#1": 0.41, "O#3": 0.26, "O#2": 0.12, "O#5": 0.09, "O#4": 0.06}, "moves_for_a_longest_of_1": {"P#1": "0.89 0.05 0.11", "O#2": "-0.25 0.00 -0.64", "O#3": "-0.81 0.00 0.59", "O#4": "-0.31 0.36 -0.10", "O#5": "-0.37 -0.46 -0.11"}, "changes_of_bonds_with_those_moves": {"P#1–O#2": 1.05, "P#1–O#3": 1.58, "P#1–O#4": -0.95, "P#1–O#5": -1.14}, "isotopes_in_r²SCAN": [{"change": "¹⁸O in place of ¹⁶O at O#3", "wavenumber_cm⁻¹": 947, "shift_cm⁻¹": -12.8}], "by_method_cm⁻¹": {"r²SCAN": 960, "HSE06": 980, "PBEsol": 936, "RPBE": 940, "r²SCAN on a shifted 2×2×2 k-mesh": 961}, "methods'_range_as_%_of_their_mean": 4.6}, {"r²SCAN_wavenumber_cm⁻¹": 911, "degeneracy": 1, "lies": "13% above the host's phonon bands", "motion": "It's mostly a motion of other atoms, with under a tenth of its kinetic energy on P#1.", "shares_of_its_kinetic_energy": {"O#4": 0.31, "O#5": 0.3, "O#3": 0.2, "O#2": 0.18}, "moves_for_a_longest_of_1": {"P#1": "-0.13 0.01 -0.05", "O#2": "-0.21 -0.01 -0.73", "O#3": "-0.63 0.01 0.48", "O#4": "0.50 -0.86 0.14", "O#5": "0.50 0.85 0.14"}, "changes_of_bonds_with_those_moves": {"P#1–O#2": 0.67, "P#1–O#3": 0.73, "P#1–O#4": 1.08, "P#1–O#5": 1.06}}], "light_atoms_in_r²SCAN": [{"atom": "P#1", "neighbours_Å": {"O#2": 1.548, "O#3": 1.55, "O#4": 1.565, "O#5": 1.566}, "principal_axes": [{"axis": "-0.22 0.06 0.97", "force_constant_eV/Å²": 60.6, "own_wavenumber_cm⁻¹": 729, "quartiles_cm⁻¹": [300, 550, 1010]}, {"axis": "-0.01 1.00 -0.07", "force_constant_eV/Å²": 58.1, "own_wavenumber_cm⁻¹": 714, "quartiles_cm⁻¹": [340, 600, 970]}, {"axis": "0.98 0.02 0.22", "force_constant_eV/Å²": 53.7, "own_wavenumber_cm⁻¹": 687, "quartiles_cm⁻¹": [220, 630, 960]}]}], "bonds_by_method_Å": {"mean from P#1 to O#2, O#3, O#4 and O#5": {"r²SCAN": 1.557, "HSE06": 1.554, "PBEsol": 1.568, "RPBE": 1.57, "r²SCAN on a shifted 2×2×2 k-mesh": 1.557}}, "host_crystal": {"primitive_cell_Å": ["0.0000 3.0398 0.0000", "-1.3888 0.0000 5.6410", "6.1283 -1.5199 0.0022"], "supercell_matrices": {"80 sites": [[-1, 1, -1], [2, 0, -1], [-3, -1, -1]]}}, "run_times": ["r²SCAN relaxation, force constants and local modes, in VASP, in the small cell (80 atoms): 3,281 s on 16 vCPUs (AMD EPYC).", "HSE06 relaxation and displacements, in VASP, in the small cell (80 atoms): 2,520 s on 32 vCPUs (Intel Xeon).", "PBEsol relaxation and displacements, in VASP, in the small cell (80 atoms): 630 s on 16 vCPUs (AMD EPYC).", "RPBE relaxation and displacements, in VASP, in the small cell (80 atoms): 706 s on 16 vCPUs (Intel Xeon).", "r²SCAN relaxation and displacements, in VASP, in the small cell, on a 2×2×2 k-mesh (80 atoms): 2,571 s on 16 vCPUs (AMD EPYC).", "r²SCAN single point at another spin, in VASP, in the small cell (80 atoms): 216 s on 16 vCPUs (AMD EPYC)."]}